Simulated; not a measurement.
{"material": "Ccce AuSn₄(010) on P4mm BaTiO₃(100)", "family": "metals on semiconductors and insulators", "design": {"substrate": "BaTiO3", "film": "AuSn4", "fit": 1}, "method": "One abrupt interface between two stoichiometric slabs in vacuum, at 0 K, with the film strained to the substrate. Indices are on the axes of each space group's standard setting. Each crystal was relaxed beforehand in r²SCAN+rVV10 in VASP. The learned potential PET-MAD ranked its faces and endings, and with D3 chose the arrangement, and but for magnetic metals and some other magnets set the film's thinning and inner displacements and each slab's far face, which DFT holds as they are. r²SCAN+rVV10 in our DFT code (PAW, 480 eV, dipole correction) relaxed up to 6 Å on each side of the interface, and the same atoms of each slab alone, for up to three pairs of endings. The values are those of the pair with the highest work of separation less the cost of its two cuts, which is the potential's less what the bare slabs gain in DFT. Band edges are those of the unstrained bulk crystals in HSE06, plus any spin–orbit shift from r²SCAN in VASP, lined up by the atoms' potentials in each slab's middle, and followed to the interface along any field there.", "check_against_measurements": {"summary": "The barriers were compared with published measurements on 249 pairs, whatever face was measured and with a pair's two barriers related by its measured gap, and were 0.45 eV off for electrons and 0.53 for holes (root mean square), with the largest misses on wide gaps. Their differences between two substrates under one metal beat predicting none, though for electrons only narrowly without the gaps of over 5 eV, but those between two metals on one substrate didn't: they were 0.44 eV off against 0.38, though 70% of those measured at 0.2 eV or more had the right sign. The works were compared with those of 62 pairs, mostly from liquid drops on ceramics or glass and then raised by 28% (the median by which the solid metals' calculated surface energies exceed their liquids' measured surface tensions), and were 0.76 J/m² too high on average, most of all on nitrides, SiC and diamond, and their differences were worse than predicting none (1.04 against 0.54 J/m²). The dipole is unchecked. Where two metals' barriers were calculated to differ by 0.65 eV or more, the measured difference was typically a third of that, so a ranking of metals is the calculation's, and may not hold in real contacts. The 25 electron barriers that were calculated at 0.6 eV or less, with 1.5 eV or more for holes, were 0.5 eV too low on average. About a fifth of the library was added after this comparison: most of its magnets, ordered alloys and semimetals, every crystal of over 24 atoms, and those with Pr, Nd or a noble gas. Eleven electron barriers with those metals, seven of them Cr's, were then 0.77 eV off, or 0.43 without Cr on BN, which was 2.2 eV too low. Three more were stopped unfinished.", "properties": {"electron barrier": {"bar": "missed, with an error in a change of substrate of 0.63 eV, against a bar of 0.40 and 1.31 for predicting no change", "least_change_taken_as_resolved": "0.65 eV"}, "hole barrier": {"bar": "missed, with an error in a change of substrate of 0.80 eV, against a bar of 0.40 and 1.71 for predicting no change", "least_change_taken_as_resolved": "0.8 eV"}}, "failed": {"a barrier's change between two metals on one substrate": "an error of 0.44 eV, against a bar of 0.40 and 0.38 for predicting no change", "work of separation": "an error in a change of 1.04 J/m², against a bar of 0.45 and 0.54 for predicting no change"}}, "known_limit": "Against measurements of liquid metals on crystals with a gap, this method's works of separation did worse than predicting no change. They are those of ideal, clean faces, and can be many times the measured ones, above all on diamond, SiC and nitrides.", "warnings": ["Nothing tests how far the two crystals would react in time, or whether this interface could be grown. Other faces, endings or oxygen contents can give very different values."], "caution": "Some of these results are doubtful; see the notes after them.", "substrate": {"formula": "BaTiO3", "space_group": "P4mm", "lattice_lengths_A": [3.976, 3.976, 4.038], "face": "(100)", "cells_in_the_ending": 1, "outer_planes_before_relaxing": "TiO₂, BaO at 2.0 Å", "on_the_relaxed_bare_face": "each element's outermost atom lies at a depth of 0.0 Å for O, 0.1 Å for Ti and 1.9 Å for Ba", "hse06_gap_eV": 3.28, "r2scan_rvv10_gap_without_spin_orbit_coupling_eV": 2.21, "spin_orbit_coupling_included": true, "bare_ionisation_energy_eV": 7.46, "bare_electron_affinity_eV": 4.18}, "film": {"formula": "AuSn4", "space_group": "Ccce", "lattice_lengths_A": [6.533, 11.803, 6.516], "face": "(010)", "cells_in_the_ending": 1, "outer_planes_before_relaxing": "Au, Sn₄ at 1.5 Å (the cut goes through a plane of Au₂, and leaves it partly filled, with Au)", "on_the_relaxed_bare_face": "each element's outermost atom lies at a depth of 0.0 Å for Au and 0.6 Å for Sn", "note": "The lattice lengths are the unstrained crystal's, and the bare levels the strained film's.", "bare_work_function_eV": 4.15}, "fit": "2 cells of AuSn₄(010) on 5 of BaTiO₃(100), with [10-1] along [02-1], in 80.3 Å² and 165 atoms; the film is strained by −2.2% and −3.5% in the plane and +3.3% along its normal", "values": {"electron_barrier_eV": 0.11, "hole_barrier_eV": 3.18, "work_of_separation_J_per_m2": 0.66, "shortest_distance_across_A": 2.1, "interface_dipole_eV": -0.13}, "standard_errors": {"work_of_separation_J_per_m2": 0.03, "electron_barrier_eV": 0.95, "hole_barrier_eV": 0.95, "interface_dipole_eV": 0.91, "shortest_distance_across_A": 0.03}, "definitions": {"electron_barrier_eV": "The substrate's conduction edge less the Fermi level.", "hole_barrier_eV": "The Fermi level less the substrate's valence edge.", "work_of_separation_J_per_m2": "The energy to part the interface into two relaxed slabs, with the film still strained.", "shortest_distance_across_A": "The shortest distance between an atom of the substrate and one of the film.", "interface_dipole_eV": "How far joining raises the film's levels against the substrate's, from where a common vacuum level puts them.", "standard_errors": "Rough allowances for tied endings, a field in a slab, charge in r²SCAN's bands or a semimetal's gap on the k-mesh. They aren't statistical, and leave out the method's own error."}, "search": ["the learned potential PET-MAD, with D3's dispersion, relaxed 32 placings of 2 pairs of endings, and has a work of separation of 0.66 J/m² for this one", "BaTiO₃ ends, before relaxing and in one cell of its face, in TiO₂, BaO at 2.0 Å", "AuSn₄ ends, before relaxing and in one cell of its face, in Au, Sn₄ at 1.5 Å (the cut goes through a plane of Au₂, and leaves it partly filled, with Au)"], "other_endings": ["in the same DFT with BaTiO₃ ending in BaO, TiO₂ at 2.0 Å, which ranks 0.05 J/m² behind: electron barrier 1.97 eV, hole barrier 1.31 eV, dipole +1.64 eV and work of separation 0.60 J/m², with a bare ionisation energy of 3.83 eV for BaTiO₃ and Au–O nearest across (its joined cell's furthest atom, of Au, moved 1.27 Å; less sure, for a field in a slab and a rearranged joined cell)", "another pair of endings ties with the first, in this ranking or in the potential's alone, so its values could have come first"], "bonding": "shortest distance across 2.10 Å (Sn–O, the film's atom first); contacts within 1.17 times their covalent radii and 0.7 Å of both atoms' shortest: Sn–O 1.2 per nm² at 2.10 Å, Au–Ti 2.5 per nm² at 2.95–3.19 Å, Sn–Ti 1.2 per nm² at 3.32 Å", "structure": {"cell_A": [[-7.952, 4.038, 0.0], [-3.976, -8.076, 0.0], [0.0, 0.0, 44.8]], "symbols": "Ba O Ti O O Ba O Ti O O Ba O Ti O O Ba O Ti O O Ba O Ti O O Ba O Ti O O Ba O Ti O O Ba O Ti O O Ba O Ti O O Ba O Ti O O Ba O Ti O O Ba O Ti O O Ba O Ti O O Ba O Ti O O Ba O Ti O O Ba O Ti O O Ba O Ti O O Ba O Ti O O Ba O Ti O O Ba O Ti O O Ba O Ti O O Ba O Ti O O Ba O Ti O O Ba O Ti O O Ba O Ti O O Au Sn Sn Sn Sn Sn Sn Sn Sn Au Au Sn Sn Sn Sn Sn Sn Sn Sn Au Au Sn Sn Sn Sn Sn Sn Sn Sn Au Au Sn Sn Sn Sn Sn Sn Sn Sn Au", "substrate_atoms": 125, "positions_from_the_learned_potential_A": [[-7.94, -4.02, 7.14], [-5.97, -2.07, 7.09], [-5.95, -1.96, 8.98], [-5.97, -0.07, 8.99], [-7.96, -2.06, 9.0], [-7.95, -4.02, 11.04], [-5.97, -2.07, 11.03], [-5.96, -1.95, 13.0], [-5.96, -0.08, 13.0], [-7.95, -2.06, 13.0], [-7.95, -4.03, 14.99], [-5.96, -2.06, 14.99], [-5.96, -1.95, 16.98], [-5.96, -0.08, 16.98], [-7.95, -2.06, 16.98], [-7.95, -4.03, 18.96], [-5.96, -2.06, 18.96], [-6.01, -1.96, 20.9], [-5.95, -0.11, 20.96], [-7.91, -2.08, 20.97], [-7.92, -4.03, 23.04], [-5.92, -2.08, 22.98], [-5.97, -1.82, 24.85], [-5.91, -0.06, 24.89], [-7.84, -2.04, 24.94], [-7.94, 0.02, 7.14], [-5.97, 1.97, 7.09], [-5.95, 2.07, 8.98], [-9.94, -4.11, 8.99], [-7.96, 1.98, 9.0], [-7.95, 0.01, 11.04], [-5.97, 1.97, 11.03], [-5.96, 2.09, 13.0], [-9.94, -4.12, 13.0], [-7.95, 1.97, 13.0], [-7.95, 0.01, 14.99], [-5.96, 1.97, 14.99], [-5.96, 2.09, 16.98], [-9.94, -4.12, 16.98], [-7.95, 1.97, 16.98], [-7.95, 0.01, 18.96], [-5.96, 1.97, 18.96], [-6.01, 2.11, 20.91], [-9.92, -4.13, 20.96], [-7.92, 1.97, 20.95], [-7.96, 0.01, 22.96], [-5.96, 1.99, 22.94], [-6.07, 2.13, 24.81], [-9.87, -4.14, 24.93], [-7.89, 1.98, 24.94], [-3.97, -4.02, 7.14], [-2.0, -2.07, 7.09], [-1.97, -1.96, 8.98], [-1.99, -0.07, 8.99], [-3.98, -2.06, 9.0], [-3.97, -4.02, 11.04], [-1.99, -2.07, 11.03], [-1.99, -1.95, 13.0], [-1.99, -0.08, 13.0], [-3.98, -2.06, 13.0], [-3.98, -4.03, 14.99], [-1.99, -2.06, 14.99], [-1.99, -1.95, 16.98], [-1.99, -0.08, 16.98], [-3.98, -2.06, 16.98], [-3.98, -4.03, 18.96], [-1.99, -2.06, 18.96], [-2.04, -1.95, 20.88], [-1.98, -0.1, 20.95], [-3.94, -2.08, 20.95], [-4.03, -4.08, 23.01], [-1.98, -2.06, 22.95], [-2.07, -2.06, 24.79], [-1.96, -0.08, 24.89], [-3.9, -2.06, 24.97], [-3.97, 0.02, 7.14], [-5.97, -6.11, 7.09], [-5.95, -6.0, 8.98], [-5.97, -4.11, 8.99], [-3.98, 1.98, 9.0], [-3.97, 0.01, 11.04], [-5.97, -6.1, 11.03], [-5.96, -5.99, 13.0], [-5.96, -4.12, 13.0], [-3.98, 1.97, 13.0], [-3.98, 0.01, 14.99], [-5.96, -6.1, 14.99], [-5.96, -5.99, 16.98], [-5.96, -4.12, 16.98], [-3.98, 1.97, 16.98], [-3.98, 0.01, 18.96], [-5.96, -6.1, 18.96], [-6.01, -5.99, 20.91], [-5.95, -4.14, 20.96], [-3.93, 1.97, 20.96], [-4.0, -0.01, 22.91], [-5.94, -6.1, 22.98], [-6.13, -6.27, 24.86], [-5.81, -4.25, 25.13], [-3.93, 1.92, 24.89], [-3.97, -8.06, 7.14], [-9.95, -2.07, 7.09], [-9.92, -1.96, 8.98], [-9.94, -0.07, 8.99], [-3.98, -6.1, 9.0], [-3.97, -8.06, 11.04], [-9.94, -2.07, 11.03], [-9.94, -1.95, 13.0], [-9.94, -0.08, 13.0], [-3.98, -6.1, 13.0], [-3.98, -8.06, 14.99], [-9.94, -2.06, 14.99], [-9.94, -1.95, 16.98], [-9.94, -0.08, 16.98], [-3.98, -6.1, 16.98], [-3.98, -8.06, 18.96], [-9.94, -2.06, 18.96], [-9.99, -1.95, 20.91], [-9.93, -0.1, 20.96], [-3.94, -6.11, 20.97], [-3.99, -8.07, 22.97], [-9.9, -2.07, 22.96], [-10.0, -1.96, 24.82], [-9.92, -0.03, 24.86], [-3.8, -6.15, 24.98], [-6.12, 2.8, 37.71], [-6.67, 0.3, 37.08], [-9.55, -2.77, 37.08], [-6.64, -2.63, 37.14], [-9.58, 0.15, 37.15], [-6.77, 1.44, 34.31], [-9.45, -3.89, 34.31], [-6.76, -1.93, 34.26], [-9.46, -0.53, 34.26], [-3.14, -6.28, 32.64], [-7.11, -4.26, 32.65], [-5.43, -2.62, 31.06], [-2.78, -3.95, 30.94], [-7.41, 0.19, 31.02], [-8.72, -2.49, 31.12], [-5.81, -1.85, 28.3], [-2.43, -3.96, 28.0], [-7.29, 1.18, 28.23], [-9.02, -3.29, 28.38], [-8.14, -1.11, 27.17], [-4.13, -3.26, 37.71], [-4.68, -5.76, 37.08], [-3.59, -0.75, 37.08], [-0.67, -0.61, 37.14], [-7.59, -5.91, 37.15], [-4.78, -4.62, 34.31], [-3.48, -1.87, 34.31], [-0.8, 0.09, 34.26], [-3.49, 1.49, 34.26], [-5.12, -0.23, 32.64], [-1.15, -2.24, 32.65], [-7.41, 3.51, 31.09], [-4.72, 2.14, 31.0], [-5.38, -5.9, 30.77], [-2.75, -0.49, 31.13], [-11.73, -4.05, 28.21], [-4.54, 2.01, 28.01], [-5.15, -4.36, 27.08], [-3.04, -1.13, 28.31], [-5.99, -6.75, 27.85]], "relaxed_positions_A": [[-7.94, -4.02, 7.14], [-5.97, -2.07, 7.09], [-5.95, -1.96, 8.98], [-5.97, -0.07, 8.99], [-7.96, -2.06, 9.0], [-7.95, -4.02, 11.04], [-5.97, -2.07, 11.03], [-5.96, -1.95, 13.0], [-5.96, -0.08, 13.0], [-7.95, -2.06, 13.0], [-7.95, -4.03, 14.99], [-5.96, -2.06, 14.99], [-5.96, -1.95, 16.98], [-5.96, -0.08, 16.98], [-7.95, -2.06, 16.98], [-7.95, -4.03, 18.96], [-5.96, -2.06, 18.96], [-6.01, -1.95, 20.93], [-5.95, -0.11, 20.96], [-7.91, -2.08, 20.96], [-7.93, -4.03, 23.04], [-5.92, -2.09, 22.97], [-5.99, -1.84, 24.87], [-5.92, -0.07, 24.89], [-7.84, -2.06, 24.9], [-7.94, 0.02, 7.14], [-5.97, 1.97, 7.09], [-5.95, 2.07, 8.98], [-9.94, -4.11, 8.99], [-7.96, 1.98, 9.0], [-7.95, 0.01, 11.04], [-5.97, 1.97, 11.03], [-5.96, 2.09, 13.0], [-9.94, -4.12, 13.0], [-7.95, 1.97, 13.0], [-7.95, 0.01, 14.99], [-5.96, 1.97, 14.99], [-5.96, 2.09, 16.98], [-9.94, -4.12, 16.98], [-7.95, 1.97, 16.98], [-7.95, 0.01, 18.96], [-5.96, 1.97, 18.96], [-6.01, 2.11, 20.92], [-9.92, -4.13, 20.95], [-7.92, 1.97, 20.95], [-7.97, 0.01, 22.97], [-5.96, 1.98, 22.95], [-6.07, 2.12, 24.82], [-9.88, -4.16, 24.93], [-7.91, 1.97, 24.94], [-3.97, -4.02, 7.14], [-2.0, -2.07, 7.09], [-1.97, -1.96, 8.98], [-1.99, -0.07, 8.99], [-3.98, -2.06, 9.0], [-3.97, -4.02, 11.04], [-1.99, -2.07, 11.03], [-1.99, -1.95, 13.0], [-1.99, -0.08, 13.0], [-3.98, -2.06, 13.0], [-3.98, -4.03, 14.99], [-1.99, -2.06, 14.99], [-1.99, -1.95, 16.98], [-1.99, -0.08, 16.98], [-3.98, -2.06, 16.98], [-3.98, -4.03, 18.96], [-1.99, -2.06, 18.96], [-2.04, -1.95, 20.9], [-1.98, -0.1, 20.95], [-3.94, -2.08, 20.95], [-4.02, -4.06, 23.02], [-1.98, -2.07, 22.95], [-2.06, -2.0, 24.8], [-1.97, -0.1, 24.88], [-3.9, -2.08, 24.96], [-3.97, 0.02, 7.14], [-5.97, -6.11, 7.09], [-5.95, -6.0, 8.98], [-5.97, -4.11, 8.99], [-3.98, 1.98, 9.0], [-3.97, 0.01, 11.04], [-5.97, -6.1, 11.03], [-5.96, -5.99, 13.0], [-5.96, -4.12, 13.0], [-3.98, 1.97, 13.0], [-3.98, 0.01, 14.99], [-5.96, -6.1, 14.99], [-5.96, -5.99, 16.98], [-5.96, -4.12, 16.98], [-3.98, 1.97, 16.98], [-3.98, 0.01, 18.96], [-5.96, -6.1, 18.96], [-6.01, -5.98, 20.92], [-5.95, -4.14, 20.96], [-3.94, 1.96, 20.96], [-4.02, -0.01, 22.94], [-5.94, -6.12, 22.96], [-6.12, -6.22, 24.84], [-5.82, -4.26, 25.11], [-3.93, 1.93, 24.89], [-3.97, -8.06, 7.14], [-9.95, -2.07, 7.09], [-9.92, -1.96, 8.98], [-9.94, -0.07, 8.99], [-3.98, -6.1, 9.0], [-3.97, -8.06, 11.04], [-9.94, -2.07, 11.03], [-9.94, -1.95, 13.0], [-9.94, -0.08, 13.0], [-3.98, -6.1, 13.0], [-3.98, -8.06, 14.99], [-9.94, -2.06, 14.99], [-9.94, -1.95, 16.98], [-9.94, -0.08, 16.98], [-3.98, -6.1, 16.98], [-3.98, -8.06, 18.96], [-9.94, -2.06, 18.96], [-9.98, -1.94, 20.93], [-9.93, -0.1, 20.96], [-3.94, -6.11, 20.96], [-3.98, -8.06, 22.99], [-9.9, -2.08, 22.96], [-10.0, -1.93, 24.84], [-9.91, -0.07, 24.87], [-3.83, -6.15, 24.97], [-6.13, 2.84, 37.68], [-6.68, 0.34, 37.05], [-9.56, -2.73, 37.05], [-6.65, -2.58, 37.11], [-9.59, 0.19, 37.12], [-6.77, 1.48, 34.29], [-9.46, -3.85, 34.28], [-6.77, -1.89, 34.23], [-9.47, -0.48, 34.23], [-3.15, -6.24, 32.61], [-7.12, -4.22, 32.62], [-5.46, -2.59, 31.02], [-2.78, -3.93, 30.94], [-7.45, 0.19, 31.05], [-8.75, -2.5, 31.05], [-5.78, -1.97, 28.18], [-2.38, -3.92, 27.98], [-7.17, 1.21, 28.25], [-9.05, -3.29, 28.23], [-8.09, -1.06, 27.24], [-4.14, -3.21, 37.68], [-4.69, -5.72, 37.05], [-3.59, -0.71, 37.05], [-0.68, -0.56, 37.11], [-7.6, -5.86, 37.12], [-4.79, -4.58, 34.29], [-3.49, -1.83, 34.28], [-0.81, 0.13, 34.23], [-3.5, 1.54, 34.23], [-5.13, -0.18, 32.61], [-1.16, -2.2, 32.62], [-7.46, 3.55, 31.08], [-4.76, 2.17, 31.02], [-5.42, -5.83, 30.85], [-2.78, -0.48, 31.07], [-11.72, -4.08, 28.16], [-4.46, 2.06, 28.01], [-5.02, -4.44, 27.05], [-3.08, -1.14, 28.23], [-5.98, -6.81, 27.73]], "largest_force_eV_per_A": 0.05}, "notes_on_the_results": {"warnings": ["The Fermi level has reached r²SCAN's own conduction band, whose carriers hold it back, so the barriers are less sure. The edges are read just behind the relaxed atoms.", "The joined cell has rearranged, moving an atom of Sn in AuSn₄ by 1.4 Å, and another search could end elsewhere."]}, "run_times": ["structure search with the learned potential PET-MAD and D3 (165 atoms): 288 s on 16 vCPUs (Intel Xeon).", "r²SCAN+rVV10 potentials and edges of a bulk crystal in our DFT code (5 atoms): 7 s on 16 vCPUs (Intel Xeon).", "HSE06 band edges of a bulk crystal in our DFT code (5 atoms): 14 s on 16 vCPUs (Intel Xeon).", "r²SCAN+rVV10 relaxation of a slab in our DFT code, 5 runs (40 to 165 atoms): 74 to 486 s each on 16 vCPUs (AMD EPYC, Intel Xeon).", "r²SCAN+rVV10 single point of a slab in our DFT code, 2 runs (165 atoms): 227 to 454 s each on 60 vCPUs (AMD EPYC).", "r²SCAN+rVV10 single point of a slab in our DFT code, 3 runs (40 to 125 atoms): 29 to 185 s each on 16 vCPUs (AMD EPYC, Intel Xeon)."]}